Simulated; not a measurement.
{"title": "Diffusion of Ga through IrSi, as an interstitial", "series": ["Ga in silicides, between the sites", "Guests in IrSi, between the sites"], "method": "Plane-wave PAW DFT in our DFT code, in a neutral periodic cell of the ideal crystal, of fixed size, at 0 K, with no zero-point energy or spin–orbit coupling. The learned potential PET-OMat-S 1.0 proposed starting structures, and gives none of the values. r²SCAN relaxed them with quicker settings: a 2×2×2 k-mesh, a smearing of 0.2 eV, coarser grids, larger cores for a host's late metals, and plane waves that fade out around 390 eV. r²SCAN's energies are single points at those structures, on a 6×6×5 mesh (interpolated from a coarser one) with that cutoff at 570 eV and a search for lower electronic and magnetic states, and are extrapolated from a smearing of 0.1 eV to none. PBEsol, RPBE and optB86b-vdW gave single points on the coarse mesh, with spin only where r²SCAN has moments and with those structures stretched to each one's own lattice, and take r²SCAN's correction for the mesh.", "search": "The potential found 17 forms and tried 91 paths between them. r²SCAN then made 20 relaxations, screened the saddles that could matter by single points, and made 9 climbing-image elastic bands, from bent starts. No saddle's vibrations were calculated. The search lets the guest push out a host atom that stays near, but adds no other defect to the ideal crystal. This is diffusion through the perfect lattice, while in a real film grain boundaries are often much faster.", "definitions": "The migration barrier is the highest saddle of the lowest path found on which the guest can travel without end, over the defect's lowest form. The highest saddle over the guest's own element is the solution energy plus the barrier. The guest comes from orthorhombic (α) Ga. A relaxation volume is by how much the defect would swell the crystal at a fixed shape (which the bulk modulus also assumes), and directions are on the conventional cell's three axes.", "known_errors": "Interstitials' barriers in compounds haven't been checked against measurements. In tests, a final mesh 1.6 times as dense moved 9 barriers by 0.01 eV on average (0.4% of their size, and 0.03 eV at most), and 21 vacancies' formation energies by 0.03 eV on average (1.4% of their size, and 0.13 eV at most). Cells of twice the size moved 14 barriers by 0.09 eV on average (3.0% of their size, and 0.39 eV at most), and 12 vacancies' formation energies by 0.07 eV on average (2.3% of their size, and 0.29 eV at most). VASP in our DFT code's place moved 7 barriers by 0.01 eV on average (0.3% of their size, and 0.02 eV at most), and 4 vacancies' formation energies by 0.01 eV on average (0.3% of their size, and 0.02 eV at most). The search can miss a lower path or form. Of 53 routes that a test searched again, twice as hard and with other potentials, 4 ended with a saddle or a resting form over 0.1 eV lower, and 2 with one that much higher, by up to 23% of the barrier. ", "host": {"name": "IrSi", "structure": "MnP type", "space_group": "Pnma (62)", "r²SCAN lattice constants, Å": [5.54, 3.259, 6.265], "r²SCAN bulk modulus, GPa": 242, "supercell": "96 sites, at least 11.61 Å from their images", "formation energy, eV per atom": {"r²SCAN": -0.73, "PBEsol": -0.73, "RPBE": -0.66, "optB86b-vdW": -0.65}, "r²SCAN mean Bader charges, e": {"Ir": -1.32, "Si": 1.32}, "r²SCAN chemical potentials, in eV from the pure elements'": {"Ir-rich": {"Ir": 0.0, "Si": -1.46}, "Si-rich": {"Ir": -1.46, "Si": 0.0}}}, "values": {"migration barrier, eV": {"r²SCAN": 0.55, "PBEsol": 0.55, "RPBE": 0.54, "optB86b-vdW": 0.47}, "solution energy, eV": {"r²SCAN": 1.94, "PBEsol": 2.05, "RPBE": 1.94, "optB86b-vdW": 1.96}, "highest saddle over the guest's own element, eV": {"r²SCAN": 2.49, "PBEsol": 2.6, "RPBE": 2.48, "optB86b-vdW": 2.43}, "directions": "That barrier is for travel along [0 1 0] or any equivalent.", "migration barrier within the (1 0 0) plane or any equivalent, eV": {"r²SCAN": 1.2, "PBEsol": 1.17, "RPBE": 1.09, "optB86b-vdW": 1.07}, "migration barrier in all three dimensions, eV": {"r²SCAN": 1.51, "PBEsol": 1.42, "RPBE": 1.34, "optB86b-vdW": 1.38}, "with the guest never resting on a host atom's site": {"lowest such form over the lowest of all, eV": {"r²SCAN": 0.42, "PBEsol": 0.34, "RPBE": 0.35, "optB86b-vdW": 0.35}, "migration barrier from that form, eV": {"r²SCAN": 1.56, "PBEsol": 1.54, "RPBE": 1.36, "optB86b-vdW": 1.3}}, "agreement": "r²SCAN, PBEsol, RPBE and optB86b-vdW put the migration barrier from 0.47 to 0.55 eV, a spread of 15% of r²SCAN's value."}, "rates": {"about": "Each is log₁₀ of a rate in s⁻¹, as ν exp(−E/kT) with that functional's energy. ν is 2.7 THz, the frequency in a sine-shaped well of the limiting hop's r²SCAN height, length and mass. That leaves out the entropy and the number of equivalent hops, which can add two or more decades, and an error of 0.1 eV is 0.75 decades at 400 °C.", "one interstitial's passages over the highest saddle": {"100 °C": {"r²SCAN": 5.0, "PBEsol": 5.0, "RPBE": 5.2, "optB86b-vdW": 6.1}, "400 °C": {"r²SCAN": 8.3, "PBEsol": 8.3, "RPBE": 8.4, "optB86b-vdW": 8.9}, "800 °C": {"r²SCAN": 9.8, "PBEsol": 9.8, "RPBE": 9.9, "optB86b-vdW": 10.2}}}, "the lowest form, in r²SCAN": {"form": "The guest is on a site of Si, 0.21 Å from its centre. An atom of Si (2.4 Å from the guest) lies off the sites, 2.33 Å from an atom of Si.", "guest's nearest atoms' distances, Å": {"Si": [2.37, 2.61, 2.61], "Ir": [2.43, 2.47, 2.63, 2.63, 2.81, 2.81]}, "guest's Bader charge, e": 0.63, "guest's Bader volume, Å³": 11.0, "guest's moment, μB": 0.0, "relaxation volume, Å³": 15.8, "atoms around the guest (x y z from it, Å)": "Si 0.60 0.00 -2.29; Ir -0.95 0.00 2.24; Ir 1.91 0.00 1.56; Si -1.94 -1.63 0.65; Si -1.94 1.63 0.65; Ir -0.89 -1.82 -1.68; Ir -0.89 1.82 -1.68; Ir 1.88 -1.74 -1.15; Ir 1.88 1.74 -1.15; Si 0.14 -3.28 -0.12; Si 0.14 3.28 -0.12"}, "the highest saddle, in r²SCAN": {"on a hop in which": "an atom of Si moves 2.01 Å and the guest moves 1.87 Å", "guest's nearest atoms' distances, Å": {"Si": [2.32, 2.34, 2.42, 2.42], "Ir": [2.47, 2.48, 2.49, 2.57, 2.61, 2.63]}, "guest's Bader charge, e": 0.51, "guest's Bader volume, Å³": 9.4, "guest's moment, μB": 0.0, "relaxation volume, Å³": 17.7, "atoms around the guest (x y z from it, Å)": "Si -0.09 1.71 -1.56; Si 0.07 -2.06 -1.11; Si 2.41 -0.08 0.05; Si -0.84 -0.08 2.27; Ir 1.13 1.74 1.33; Ir -1.69 1.67 0.69; Ir 1.08 -1.90 1.20; Ir -1.70 -1.79 0.72; Ir -1.77 -0.20 -1.91; Ir 0.98 -0.24 -2.42"}, "path": {"about": "Energies here are r²SCAN's with the quicker settings, over form A, which is the lowest with the final ones. These hops can be repeated without end, and each round advances the guest by 3.26 Å along [0 1 0] on average.", "forms": {"A": {"energy, eV": 0.0, "form": "The guest is on a site of Si, 0.21 Å from its centre. An atom of Si (2.4 Å from the guest) lies off the sites, 2.33 Å from an atom of Si."}, "B": {"energy, eV": 0.45, "form": "The guest lies off the sites, 1.94 Å from the nearest."}}, "hops": [{"from": "A", "to": "B", "in which": "an atom of Si moves 2.01 Å and the guest moves 1.87 Å", "top, eV": 0.52}, {"from": "B", "to": "A", "in which": "an atom of Si moves 2.01 Å and the guest moves 1.87 Å", "top, eV": 0.52}]}, "run_times": ["r²SCAN relaxation of the perfect supercell, in our DFT code (96 atoms): 40 s on 16 vCPUs (AMD EPYC).", "r²SCAN single points at the full cutoff, on the fine mesh with a search for lower electronic states, and on the coarse mesh, in our DFT code, 8 runs (96 to 97 atoms): 29 to 45 s each on one H100.", "single points in PBEsol, RPBE, optB86b-vdW, in our DFT code, 2 runs (96 to 97 atoms): 12 to 44 s each on one H100.", "relaxations of a reference crystal or molecule in each functional, in our DFT code, 8 runs (1 to 8 atoms): 8 to 117 s each on 8 vCPUs (AMD EPYC, AMD EPYC 9755).", "a search for forms and paths with the learned potential PET-OMat-S 1.0, which only proposes structures, 2 runs (97 atoms): 964 to 1,134 s each on 8 vCPUs (AMD EPYC).", "a stretch of the search for the lowest path, which is many r²SCAN relaxations and elastic bands, in our DFT code (97 atoms): 182 s on one H100."]}